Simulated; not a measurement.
{"formula": "CsCmTe2", "space_group": "P6_3/mmc", "property": "effective masses", "method": {"name": "r²SCAN+rVV10 without spin–orbit coupling or phonons, as the bare bands' conductivity masses, averaged over each edge's carriers at 300 K", "program": "The DFT code and BoltzTraP2 26.3.1", "known_error": "We have no test on magnets or on f bands, whose masses depend strongly on the functional."}, "notes": ["A carrier's mass is the harmonic mean over directions.", "The distance to the next band is the least at one k-point, among the states within 0.1 eV of the edge.", "The masses are averaged over magnetic domains.", "The moments are held in their order, which a real crystal may have lost at 300 K. Another order, even of nearly the same energy, can halve or double a heavy mass.", "Values are capped at 50 mₑ. A heavier mass is only rough, and the interpolation's noise can make it far too light.", "In reality an actinide's 5f bands are much changed by spin–orbit coupling and by correlation, which are left out, so the figures for any edge that is made of them are only a rough guide.", "The remaining notes are on the crystal's structure and ground state.", "Nearly all the compounds of Cm from which the hull is built are copies of like elements' compounds, so a missing competing phase is likelier than usual.", "The gap in r²SCAN+rVV10 is typically 20 to 30% too narrow, by our tests.", "With spin–orbit coupling a gap in r²SCAN+rVV10 is usually too narrow, so it needn't be nearer the real one than the gap without.", "r²SCAN+rVV10 can choose the wrong magnetic order, or give one to a crystal that really has none."], "structure": {"cell": {"a": 4.574, "c": 17.717}, "sites": [["Cs", "2c", "1/3", "2/3", 0.25], ["Cm", "2a", 0, 0, 0], ["Te", "4f", "1/3", "2/3", 0.5973]], "relaxed_in": "r²SCAN+rVV10", "starting_structure": "a guess, made by putting other elements into another crystal's structure, with its cell estimated from like compounds, by learned potentials and a fit to DFT's volumes"}, "values": {"electron_mass_mₑ": 0.54, "electron_masses_by_direction_mₑ": {"in the ab plane": 0.48, "along c": 0.72}, "electron_density_of_states_mass_mₑ": 0.83, "effective_density_of_conduction_states_at_300_K_per_cm3": 1.9e+19, "distance_to_the_next_conduction_band_of_its_spin_eV": 0.0, "hole_mass_mₑ": 0.76, "hole_masses_by_direction_mₑ": {"in the ab plane": 0.51, "along c": "over 50"}, "hole_density_of_states_mass_mₑ": 1.9, "effective_density_of_valence_states_at_300_K_per_cm3": 6.6e+19, "distance_to_the_next_valence_band_of_its_spin_eV": 0.0}, "ground_state": {"method": "r²SCAN+rVV10", "program": "dft", "energy_above_hull_meV_per_atom": 0, "magnetic_order": "antiferromagnetic"}, "notes_on_the_results": {"notes": ["Holes: 0.51 mₑ in the ab plane and 240 along c, with a harmonic mean of 0.76. Their density-of-states mass, with all bands and valleys, is 1.91 mₑ. At the edge's own wavevector, the next band of its spin lies 0.01 eV lower. Among the states within 0.1 eV of the edge, that vertical distance falls to zero.", "The magnetic cell is twice as large as the crystal's primitive cell. That folds the bands, so the next band can be the same one, brought from another wavevector."]}, "run_times": {"this_property": ["r²SCAN+rVV10 single point with band energies, 6 runs (16 atoms, 96 k-points, spin-polarised): from 76 s (bands at 27 k-points) to 18 min (bands at 244 k-points) on 16 vCPUs (Intel Xeon), summing to 43 min.", "BoltzTraP2, band interpolation and Boltzmann transport (16 atoms, 22 bands, 557 irreducible k-points): 15 s on 4 vCPUs (AMD EPYC).", "Together these used 11 vCPU-hours."]}}